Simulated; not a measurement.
{"series": "Paramagnetic pairs with Hf on a site of La in hexagonal La₂O₃, at the charge +1", "what_changes": "its partner (a small v is a vacancy)", "about": "These values are gathered from the members' own records, and the series may have further members that aren't given here. A pair of members is compared in the methods that have both. The methods disagree on it if two put it in opposite orders, each by more than any stated margin, and it's otherwise too close to tell if one is within that margin. Signs are counted likewise. A percentage is null where the mean size is within the margin. Agreement between methods doesn't show that they're right.", "quantities": [{"quantity": "the principal hyperfine coupling of ¹³⁹La, for the shell and along the axis where it's largest in HSE06, in MHz", "methods_and_checks": ["These are calculated by DFT in VASP, in HSE06, a dielectric-dependent PBE0, r²SCAN and PBEsol, all at HSE06's static structure, with no spin–orbit coupling. Even in the hybrids, a small isotropic part can be off by tens of per cent or more for that reason, as each record's tests on radicals show. Each cell has one k-point. For the same spin density a coupling goes as 1/S. Against measured couplings, HSE06's median error in size was 7% for nuclei other than transition-metal guests' own, which passed our check, and 39% for those, which missed it: d³ and d⁵ ions were too small, and the d⁷ and d⁸ ions of Co, Ni and Cu too large."], "members": [{"member": "F_O, S = 1/2", "note": "on site 1 of O's 2 kinds (6 La at a mean 2.73 Å in the crystal); its spin is spread widely", "HSE06": 62.8}, {"member": "H_i, S = 1/2", "note": "never the lowest charge", "HSE06": 67.1, "DD-PBE0": 67.7, "r²SCAN": 64.4, "PBEsol": 73.5}, {"member": "Hf_La, S = 1/2", "note": "never the lowest charge", "HSE06": 39.4, "DD-PBE0": 39.7, "r²SCAN": 45.2}, {"member": "N_O, S = 1/2", "note": "on site 1 of O's 2 kinds (6 La at a mean 2.73 Å in the crystal); never the lowest charge", "HSE06": 223.0, "DD-PBE0": 221.0, "r²SCAN": 243.0, "PBEsol": 195.0}, {"member": "Si_La, S = 1/2", "note": "never the lowest charge", "HSE06": 55.1, "DD-PBE0": 54.7, "r²SCAN": 63.5}, {"member": "Sr_La, S = 1/2", "note": "perhaps not the lowest state", "HSE06": 42.2, "DD-PBE0": 41.1, "r²SCAN": 48.5, "PBEsol": 29.2}, {"member": "Zr_La, S = 1/2", "note": "a small coupling of Zr is rough; never the lowest charge", "HSE06": 32.4, "DD-PBE0": 32.7, "r²SCAN": 37.4}, {"member": "v_La, S = 1/2", "note": "perhaps not the lowest state", "HSE06": 32.2, "DD-PBE0": 32.9, "r²SCAN": 42.9, "PBEsol": 39.0}]}, {"quantity": "the principal hyperfine coupling of ¹⁷O, for the shell and along the axis where it's largest in HSE06, in MHz", "methods_and_checks": ["These are calculated by DFT in VASP, in HSE06, a dielectric-dependent PBE0, r²SCAN and PBEsol, all at HSE06's static structure, with no spin–orbit coupling. Even in the hybrids, a small isotropic part can be off by tens of per cent or more for that reason, as each record's tests on radicals show. Each cell has one k-point. For the same spin density a coupling goes as 1/S. Against measured couplings, HSE06's median error in size was 7% for nuclei other than transition-metal guests' own, which passed our check, and 39% for those, which missed it: d³ and d⁵ ions were too small, and the d⁷ and d⁸ ions of Co, Ni and Cu too large."], "members": [{"member": "F_O, S = 1/2", "note": "on site 1 of O's 2 kinds (6 La at a mean 2.73 Å in the crystal); its spin is spread widely", "HSE06": -11.3}, {"member": "H_i, S = 1/2", "note": "never the lowest charge", "HSE06": -157.0, "DD-PBE0": -157.0, "r²SCAN": -155.0, "PBEsol": -141.0}, {"member": "Hf_La, S = 1/2", "note": "never the lowest charge", "HSE06": -13.1, "DD-PBE0": -12.9, "r²SCAN": -15.2, "PBEsol": -8.71}, {"member": "N_O, S = 1/2", "note": "on site 1 of O's 2 kinds (6 La at a mean 2.73 Å in the crystal); never the lowest charge", "HSE06": -47.5, "DD-PBE0": -47.5, "r²SCAN": -53.2, "PBEsol": -52.1}, {"member": "Si_La, S = 1/2", "note": "never the lowest charge", "HSE06": -8.43, "DD-PBE0": -8.37, "r²SCAN": -10.3, "PBEsol": -4.8}, {"member": "Sr_La, S = 1/2", "note": "perhaps not the lowest state", "HSE06": -280.0, "DD-PBE0": -275.0, "r²SCAN": -302.0, "PBEsol": -204.0}, {"member": "Zr_La, S = 1/2", "note": "a small coupling of Zr is rough; never the lowest charge", "HSE06": -13.6, "DD-PBE0": -13.6, "r²SCAN": -13.7, "PBEsol": -12.1}, {"member": "v_La, S = 1/2", "note": "perhaps not the lowest state", "HSE06": -236.0, "DD-PBE0": -232.0, "r²SCAN": -252.0, "PBEsol": -178.0}]}]}